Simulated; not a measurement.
{"material": "Im-3m K(100) on I-42m Ag₂ZnSnS₄(001)", "family": "metals on semiconductors and insulators", "design": {"substrate": "Ag2ZnSnS4", "film": "K", "fit": 1}, "method": "One abrupt interface between two stoichiometric slabs in vacuum, at 0 K, with the film strained to the substrate. Indices are on the axes of each space group's standard setting. Each crystal was relaxed beforehand in r²SCAN+rVV10 in VASP. The learned potential PET-MAD ranked its faces and endings, and with D3 chose the arrangement, and but for magnetic metals and some other magnets set the film's thinning and inner displacements and each slab's far face, which DFT holds as they are. r²SCAN+rVV10 in our DFT code (PAW, 480 eV, dipole correction) relaxed up to 6 Å on each side of the interface, and the same atoms of each slab alone, for up to three pairs of endings. The values are those of the pair with the highest work of separation less the cost of its two cuts, which is the potential's less what the bare slabs gain in DFT. Band edges are those of the unstrained bulk crystals in HSE06, plus any spin–orbit shift from r²SCAN in VASP, lined up by the atoms' potentials in each slab's middle, and followed to the interface along any field there.", "check_against_measurements": {"summary": "The barriers were compared with published measurements on 249 pairs, whatever face was measured and with a pair's two barriers related by its measured gap, and were 0.45 eV off for electrons and 0.53 for holes (root mean square), with the largest misses on wide gaps. Their differences between two substrates under one metal beat predicting none, though for electrons only narrowly without the gaps of over 5 eV, but those between two metals on one substrate didn't: they were 0.44 eV off against 0.38, though 70% of those measured at 0.2 eV or more had the right sign. The works were compared with those of 62 pairs, mostly from liquid drops on ceramics or glass and then raised by 28% (the median by which the solid metals' calculated surface energies exceed their liquids' measured surface tensions), and were 0.76 J/m² too high on average, most of all on nitrides, SiC and diamond, and their differences were worse than predicting none (1.04 against 0.54 J/m²). The dipole is unchecked. Where two metals' barriers were calculated to differ by 0.65 eV or more, the measured difference was typically a third of that, so a ranking of metals is the calculation's, and may not hold in real contacts. The 25 electron barriers that were calculated at 0.6 eV or less, with 1.5 eV or more for holes, were 0.5 eV too low on average. About a fifth of the library was added after this comparison: most of its magnets, ordered alloys and semimetals, every crystal of over 24 atoms, and those with Pr, Nd or a noble gas. Eleven electron barriers with those metals, seven of them Cr's, were then 0.77 eV off, or 0.43 without Cr on BN, which was 2.2 eV too low. Three more were stopped unfinished.", "properties": {"electron barrier": {"bar": "missed, with an error in a change of substrate of 0.63 eV, against a bar of 0.40 and 1.31 for predicting no change", "least_change_taken_as_resolved": "0.65 eV"}, "hole barrier": {"bar": "missed, with an error in a change of substrate of 0.80 eV, against a bar of 0.40 and 1.71 for predicting no change", "least_change_taken_as_resolved": "0.8 eV"}}, "failed": {"a barrier's change between two metals on one substrate": "an error of 0.44 eV, against a bar of 0.40 and 0.38 for predicting no change", "work of separation": "an error in a change of 1.04 J/m², against a bar of 0.45 and 0.54 for predicting no change"}}, "warnings": ["Nothing tests how far the two crystals would react in time, or whether this interface could be grown. Other faces, endings or oxygen contents can give very different values."], "caution": "Some of these results are doubtful; see the notes after them.", "substrate": {"formula": "Ag2ZnSnS4", "space_group": "I-42m", "lattice_lengths_A": [5.451, 5.451, 12.152], "face": "(001)", "cells_in_the_ending": 1, "outer_planes_before_relaxing": "Ag, S₂ at 1.6 Å (the cut goes through a plane of Ag₂, and leaves it partly filled, with Ag)", "on_the_relaxed_bare_face": "each element's outermost atom lies at a depth of 0.0 Å for Ag, 0.4 Å for S, 1.8 Å for Zn and 1.9 Å for Sn", "hse06_gap_eV": 1.32, "r2scan_rvv10_gap_without_spin_orbit_coupling_eV": 0.64, "spin_orbit_coupling_included": true, "bare_ionisation_energy_eV": 5.62, "bare_electron_affinity_eV": 4.3}, "film": {"formula": "K", "space_group": "Im-3m", "lattice_lengths_A": [5.304, 5.304, 5.304], "face": "(100)", "cells_in_the_ending": 1, "outer_planes_before_relaxing": "K, K at 2.7 Å", "note": "The lattice lengths are the unstrained crystal's, and the bare levels the strained film's.", "bare_work_function_eV": 2.2}, "fit": "1 cell of K(100) on 1 of Ag₂ZnSnS₄(001), with [010] along [100], in 29.7 Å² and 37 atoms; the film is strained by +2.8% and +2.8% in the plane and −3.6% along its normal", "values": {"electron_barrier_eV": 0.17, "hole_barrier_eV": 1.16, "work_of_separation_J_per_m2": 0.8, "shortest_distance_across_A": 3.15, "interface_dipole_eV": -2.26}, "standard_errors": {"electron_barrier_eV": 0.2, "hole_barrier_eV": 0.2, "interface_dipole_eV": 0.2}, "definitions": {"electron_barrier_eV": "The substrate's conduction edge less the Fermi level.", "hole_barrier_eV": "The Fermi level less the substrate's valence edge.", "work_of_separation_J_per_m2": "The energy to part the interface into two relaxed slabs, with the film still strained.", "shortest_distance_across_A": "The shortest distance between an atom of the substrate and one of the film.", "interface_dipole_eV": "How far joining raises the film's levels against the substrate's, from where a common vacuum level puts them.", "standard_errors": "Rough allowances for tied endings, a field in a slab, charge in r²SCAN's bands or a semimetal's gap on the k-mesh. They aren't statistical, and leave out the method's own error."}, "search": ["the learned potential PET-MAD, with D3's dispersion, relaxed 32 placings, and has a work of separation of 0.83 J/m² for this one", "Ag₂ZnSnS₄ ends, before relaxing and in one cell of its face, in Ag, S₂ at 1.6 Å (the cut goes through a plane of Ag₂, and leaves it partly filled, with Ag)"], "other_endings": [], "bonding": "shortest distance across 3.15 Å (K–S, the film's atom first); contacts within 1.17 times their covalent radii and 0.7 Å of both atoms' shortest: K–S 13.5 per nm² at 3.15–3.16 Å, K–Ag 6.7 per nm² at 3.40–3.79 Å, K–Zn 3.4 per nm² at 3.60 Å, K–Sn 3.4 per nm² at 3.73 Å", "structure": {"cell_A": [[5.451, 0.0, 0.0], [0.0, 5.451, 0.0], [0.0, 0.0, 48.0]], "symbols": "Ag S S Zn Sn S S Ag Ag S S Zn Sn S S Ag Ag S S Zn Sn S S Ag Ag S S Zn Sn S S Ag K K K K K", "substrate_atoms": 32, "positions_from_the_learned_potential_A": [[2.72, 0.0, 7.14], [1.13, 1.62, 7.55], [4.31, 3.84, 7.55], [2.72, 2.73, 8.94], [5.45, 0.0, 9.0], [4.03, 1.4, 10.39], [1.42, 4.07, 10.39], [0.0, 2.73, 12.03], [2.73, 0.0, 12.03], [4.12, 4.12, 13.67], [1.33, 1.33, 13.67], [0.0, 0.0, 15.07], [2.73, 2.73, 15.07], [1.33, 4.12, 16.47], [4.12, 1.33, 16.47], [2.73, 0.0, 18.11], [0.0, 2.73, 18.11], [1.4, 1.4, 19.74], [4.05, 4.05, 19.74], [2.73, 2.73, 21.14], [0.0, 0.0, 21.14], [4.05, 1.4, 22.54], [1.4, 4.05, 22.54], [0.0, 2.73, 24.18], [2.73, 0.0, 24.18], [4.14, 4.14, 25.8], [1.3, 1.3, 25.84], [5.43, 5.43, 27.25], [2.73, 2.73, 27.2], [1.25, 4.04, 28.73], [4.04, 1.25, 28.73], [4.16, 4.13, 29.71], [1.34, 1.38, 40.86], [4.07, 4.1, 38.3], [1.34, 1.38, 35.75], [4.07, 4.1, 33.18], [1.32, 1.31, 30.33]], "relaxed_positions_A": [[2.72, 0.0, 7.14], [1.13, 1.62, 7.55], [4.31, 3.84, 7.55], [2.72, 2.73, 8.94], [5.45, 0.0, 9.0], [4.03, 1.4, 10.39], [1.42, 4.07, 10.39], [0.0, 2.73, 12.03], [2.73, 0.0, 12.03], [4.12, 4.12, 13.67], [1.33, 1.33, 13.67], [0.0, 0.0, 15.07], [2.73, 2.73, 15.07], [1.33, 4.12, 16.47], [4.12, 1.33, 16.47], [2.73, 0.0, 18.11], [0.0, 2.73, 18.11], [1.4, 1.4, 19.74], [4.05, 4.05, 19.74], [2.73, 2.73, 21.14], [0.0, 0.0, 21.14], [4.05, 1.4, 22.54], [1.4, 4.05, 22.54], [0.0, 2.73, 24.18], [2.73, 0.0, 24.18], [4.15, 4.15, 25.8], [1.3, 1.3, 25.85], [5.44, 5.44, 27.27], [2.74, 2.73, 27.22], [1.23, 4.03, 28.76], [4.03, 1.23, 28.76], [4.14, 4.12, 29.68], [1.34, 1.37, 40.85], [4.06, 4.09, 38.29], [1.34, 1.37, 35.74], [4.06, 4.09, 33.08], [1.31, 1.31, 30.35]], "largest_force_eV_per_A": 0.041}, "notes_on_the_results": {"known_limit": "Against measurements of liquid metals on crystals with a gap, this method's works of separation did worse than predicting no change. They are those of ideal, clean faces, and can be many times the measured ones, above all on diamond, SiC and nitrides. Our DFT code often warns that a k-mesh, which is shifted off Γ, lacks the crystal's symmetry. For 107 bulk crystals with that warning, the HSE06 gaps were within 0.1 eV of VASP's. Its effect on the slabs is untested. ", "warnings": ["Ag₂ZnSnS₄'s bare levels, and so the dipole, are those of its partly filled plane, and may be far from a real surface's. So may the line-up, where the crystals hardly bond.", "The Fermi level has reached r²SCAN's own conduction band, whose carriers hold it back, so the barriers are less sure. The edges are read just behind the relaxed atoms.", "The joined cell has rearranged, moving an atom of Ag in Ag₂ZnSnS₄ by 2.0 Å, and another search could end elsewhere."]}, "run_times": ["structure search with the learned potential PET-MAD and D3 (37 atoms): 122 s on 16 vCPUs (AMD EPYC).", "r²SCAN+rVV10 potentials and edges of a bulk crystal in our DFT code (8 atoms): 5 s on 16 vCPUs (AMD EPYC).", "HSE06 band edges of a bulk crystal in our DFT code (8 atoms): 12 s on 16 vCPUs (AMD EPYC).", "r²SCAN+rVV10 relaxation of a slab in our DFT code, 2 runs (32 to 37 atoms): 33 to 99 s each on 16 vCPUs (AMD EPYC, Intel Xeon).", "r²SCAN+rVV10 single point of a slab in our DFT code, 2 runs (32 to 37 atoms): 30 to 102 s each on 16 vCPUs (AMD EPYC, Intel Xeon).", "r²SCAN+rVV10 relaxation of a slab in our DFT code (5 atoms): 29 s on 16 vCPUs (Intel Xeon).", "r²SCAN+rVV10 single point of a slab in our DFT code (5 atoms): 20 s on 16 vCPUs (Intel Xeon)."]}